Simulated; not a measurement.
{"material": "P6₃/mmc TaS₂(0001) on Ia-3d Y₃Al₅O₁₂(100)", "family": "metals on semiconductors and insulators", "design": {"substrate": "Y3Al5O12", "film": "TaS2", "fit": 1}, "method": "One abrupt interface between two stoichiometric slabs in vacuum, at 0 K, with the film strained to the substrate. Indices are on the axes of each space group's standard setting. Each crystal was relaxed beforehand in r²SCAN+rVV10 in VASP. The learned potential PET-MAD ranked its faces and endings, and with D3 chose the arrangement, and but for magnetic metals and some other magnets set the film's thinning and inner displacements and each slab's far face, which DFT holds as they are. r²SCAN+rVV10 in our DFT code (PAW, 480 eV, dipole correction) relaxed up to 6 Å on each side of the interface, and the same atoms of each slab alone, for up to three pairs of endings. The values are those of the pair with the highest work of separation less the cost of its two cuts, which is the potential's less what the bare slabs gain in DFT. Band edges are those of the unstrained bulk crystals in HSE06, plus any spin–orbit shift from r²SCAN in VASP, lined up by the atoms' potentials in each slab's middle, and followed to the interface along any field there.", "check_against_measurements": {"summary": "The barriers were compared with published measurements on 249 pairs, whatever face was measured and with a pair's two barriers related by its measured gap, and were 0.45 eV off for electrons and 0.53 for holes (root mean square), with the largest misses on wide gaps. Their differences between two substrates under one metal beat predicting none, though for electrons only narrowly without the gaps of over 5 eV, but those between two metals on one substrate didn't: they were 0.44 eV off against 0.38, though 70% of those measured at 0.2 eV or more had the right sign. The works were compared with those of 62 pairs, mostly from liquid drops on ceramics or glass and then raised by 28% (the median by which the solid metals' calculated surface energies exceed their liquids' measured surface tensions), and were 0.76 J/m² too high on average, most of all on nitrides, SiC and diamond, and their differences were worse than predicting none (1.04 against 0.54 J/m²). The dipole is unchecked. Where two metals' barriers were calculated to differ by 0.65 eV or more, the measured difference was typically a third of that, so a ranking of metals is the calculation's, and may not hold in real contacts. The 25 electron barriers that were calculated at 0.6 eV or less, with 1.5 eV or more for holes, were 0.5 eV too low on average. About a fifth of the library was added after this comparison: most of its magnets, ordered alloys and semimetals, every crystal of over 24 atoms, and those with Pr, Nd or a noble gas. Eleven electron barriers with those metals, seven of them Cr's, were then 0.77 eV off, or 0.43 without Cr on BN, which was 2.2 eV too low. Three more were stopped unfinished.", "properties": {"electron barrier": {"bar": "missed, with an error in a change of substrate of 0.63 eV, against a bar of 0.40 and 1.31 for predicting no change", "least_change_taken_as_resolved": "0.65 eV"}, "hole barrier": {"bar": "missed, with an error in a change of substrate of 0.80 eV, against a bar of 0.40 and 1.71 for predicting no change", "least_change_taken_as_resolved": "0.8 eV"}}, "failed": {"a barrier's change between two metals on one substrate": "an error of 0.44 eV, against a bar of 0.40 and 0.38 for predicting no change", "work of separation": "an error in a change of 1.04 J/m², against a bar of 0.45 and 0.54 for predicting no change"}}, "known_limit": "Against measurements of liquid metals on crystals with a gap, this method's works of separation did worse than predicting no change. They are those of ideal, clean faces, and can be many times the measured ones, above all on diamond, SiC and nitrides.", "warnings": ["Only those faces of Y₃Al₅O₁₂ that have small cells were tried, so it may have one of lower energy.", "Nothing tests how far the two crystals would react in time, or whether this interface could be grown. Other faces, endings or oxygen contents can give very different values."], "caution": "Some of these results are doubtful; see the notes after them.", "substrate": {"formula": "Y3Al5O12", "space_group": "Ia-3d", "lattice_lengths_A": [11.98, 11.98, 11.98], "face": "(100)", "cells_in_the_ending": 1, "outer_planes_before_relaxing": "YAlO, O₃ at 0.6 Å, O₈ at 1.3 Å, Y₄Al₈ at 1.8 Å (the cut goes through a plane of Y₂Al₂O₄, and leaves it partly filled, with YAlO)", "on_the_relaxed_bare_face": "each element's outermost atom lies at a depth of 0.0 Å for O, 0.3 Å for Y and 0.6 Å for Al", "hse06_gap_eV": 6.25, "r2scan_rvv10_gap_without_spin_orbit_coupling_eV": 5.06, "spin_orbit_coupling_included": true, "bare_ionisation_energy_eV": 7.69, "bare_electron_affinity_eV": 1.45}, "film": {"formula": "TaS2", "space_group": "P6_3/mmc", "lattice_lengths_A": [3.322, 3.322, 12.152], "face": "(0001)", "cells_in_the_ending": 1, "outer_planes_before_relaxing": "S, Ta at 1.6 Å", "on_the_relaxed_bare_face": "each element's outermost atom lies at a depth of 0.0 Å for S and 1.6 Å for Ta", "note": "The lattice lengths are the unstrained crystal's, and the bare levels the strained film's.", "bare_work_function_eV": 6.12}, "fit": "15 cells of TaS₂(0001) on 1 of Y₃Al₅O₁₂(100), with [7-5-20] along [001], in 143.5 Å² and 370 atoms; the film is strained by +2.0% and −1.8% in the plane and −0.1% along its normal", "values": {"electron_barrier_eV": 3.47, "hole_barrier_eV": 2.77, "work_of_separation_J_per_m2": 0.67, "shortest_distance_across_A": 1.54, "interface_dipole_eV": 1.2}, "standard_errors": {}, "definitions": {"electron_barrier_eV": "The substrate's conduction edge less the Fermi level.", "hole_barrier_eV": "The Fermi level less the substrate's valence edge.", "work_of_separation_J_per_m2": "The energy to part the interface into two relaxed slabs, with the film still strained.", "shortest_distance_across_A": "The shortest distance between an atom of the substrate and one of the film.", "interface_dipole_eV": "How far joining raises the film's levels against the substrate's, from where a common vacuum level puts them."}, "search": ["the learned potential PET-MAD, with D3's dispersion, relaxed 32 placings, and has a work of separation of 0.78 J/m² for this one", "Y₃Al₅O₁₂ ends, before relaxing and in one cell of its face, in YAlO, O₃ at 0.6 Å, O₈ at 1.3 Å, Y₄Al₈ at 1.8 Å (the cut goes through a plane of Y₂Al₂O₄, and leaves it partly filled, with YAlO)", "TaS₂ ends, before relaxing and in one cell of its face, in S, Ta at 1.6 Å"], "other_endings": [], "bonding": "shortest distance across 1.54 Å (S–O, the film's atom first); contacts within 1.17 times their covalent radii and 0.7 Å of both atoms' shortest: S–O 0.7 per nm² at 1.54 Å, S–Al 0.7 per nm² at 2.35 Å, S–Y 1.4 per nm² at 2.83–2.92 Å", "structure": {"cell_A": [[11.98, 0.0, 0.0], [0.0, 11.98, 0.0], [0.0, 0.0, 46.08]], "symbols": "O Y Al O O O O O O O O O O O Y Y Y Y Al Al Al Al Al Al Al Al O O O O O O O O O O O O Y Y Al Al O O O O O O O O O O O O Y Y Y Y Al Al Al Al Al Al Al Al O O O O O O O O O O O O Y Y Al Al O O O O O O O O O O O O Y Y Y Y Al Al Al Al Al Al Al Al O O O O O O O O O O O O Y Y Al Al O O O O O O O O O O O O Y Y Y Y Al Al Al Al Al Al Al Al O O O O O O O O O O O O Y Y Al Al O O O O O O O O O O O O Y Y Y Y Al Al Al Al Al Al Al Al O O O O O O O O O O O O Y Y Al Al O O O O O O O O O O O O Y Y Y Y Al Al Al Al Al Al Al Al O O O O O O O O O O O O Y Y Al Al O O O O O O O O O O O O Y Y Y Y Al Al Al Al Al Al Al Al O O O O O O O O O O O Y Al O S Ta S S Ta S S Ta S S Ta S S Ta S S Ta S S Ta S S Ta S S Ta S S Ta S S Ta S S Ta S S Ta S S Ta S S Ta S S Ta S S Ta S S Ta S S Ta S S Ta S S Ta S S Ta S S Ta S S Ta S S Ta S S Ta S S Ta S S Ta S S Ta S S Ta S", "substrate_atoms": 280, "positions_from_the_learned_potential_A": [[3.44, 8.16, 6.8], [3.05, 6.22, 7.09], [8.24, 7.06, 7.46], [5.26, 6.11, 7.45], [0.71, 5.68, 7.39], [6.47, 0.23, 7.34], [1.26, 9.34, 7.99], [10.67, 3.39, 8.05], [4.76, 2.68, 8.15], [7.06, 8.28, 7.72], [2.22, 1.45, 8.3], [8.18, 5.45, 8.0], [9.74, 7.8, 7.9], [3.8, 10.69, 8.4], [6.05, 10.54, 8.48], [0.18, 7.47, 8.55], [0.06, 1.6, 8.74], [5.93, 4.47, 8.66], [9.35, 9.18, 8.98], [3.05, 2.94, 8.81], [9.17, 2.77, 8.81], [3.1, 9.03, 8.28], [6.03, 1.47, 8.41], [11.92, 4.57, 8.53], [0.69, 10.15, 9.37], [5.76, 7.37, 8.56], [3.47, 4.73, 8.93], [9.76, 1.13, 8.97], [8.44, 10.63, 9.01], [2.39, 7.2, 9.02], [4.72, 8.54, 9.3], [7.38, 2.68, 8.83], [1.11, 3.48, 9.29], [11.03, 9.41, 9.5], [0.58, 11.78, 9.84], [5.48, 0.47, 9.83], [6.52, 6.38, 9.87], [11.26, 5.71, 9.76], [8.96, 5.95, 10.12], [3.12, 0.08, 9.87], [9.02, 11.94, 10.02], [2.94, 5.94, 10.1], [8.68, 8.31, 10.43], [9.31, 3.62, 10.42], [2.22, 9.74, 10.39], [3.35, 2.39, 10.5], [6.37, 10.2, 10.99], [0.38, 7.73, 11.08], [5.65, 4.16, 11.0], [11.59, 1.82, 11.05], [1.75, 5.37, 11.28], [10.18, 11.38, 11.27], [4.16, 6.53, 11.25], [7.82, 0.64, 11.2], [1.49, 2.99, 11.65], [10.5, 8.95, 11.75], [4.47, 9.03, 11.51], [7.47, 2.96, 11.67], [5.96, 6.0, 11.6], [5.99, 0.0, 11.56], [11.97, 5.99, 11.61], [11.98, 0.04, 11.65], [10.47, 3.02, 11.64], [1.44, 8.95, 11.74], [7.48, 8.98, 11.61], [4.51, 2.98, 11.66], [10.19, 6.59, 12.0], [1.76, 0.62, 12.02], [7.78, 5.38, 11.98], [4.2, 11.36, 11.94], [5.64, 1.78, 12.28], [11.58, 4.23, 12.24], [6.32, 7.79, 12.22], [0.32, 10.18, 12.3], [3.36, 3.6, 12.84], [2.63, 8.38, 12.84], [9.35, 2.39, 12.84], [8.62, 9.59, 12.84], [3.0, 5.99, 13.12], [8.99, 0.0, 13.12], [3.0, 0.0, 13.12], [8.99, 5.99, 13.12], [11.37, 0.37, 13.41], [6.6, 11.61, 13.41], [5.38, 5.62, 13.41], [0.61, 6.36, 13.41], [7.2, 3.36, 14.01], [4.78, 9.35, 14.01], [10.77, 8.62, 14.01], [1.21, 2.63, 14.01], [8.38, 7.2, 14.25], [2.39, 10.77, 14.25], [3.6, 1.21, 14.25], [9.59, 4.78, 14.25], [0.0, 4.49, 14.62], [5.99, 1.5, 14.62], [5.99, 7.49, 14.62], [0.0, 10.48, 14.62], [3.0, 3.0, 14.62], [8.99, 8.99, 14.62], [3.0, 8.99, 14.62], [8.99, 3.0, 14.62], [0.0, 7.49, 14.62], [5.99, 10.48, 14.62], [5.99, 4.49, 14.62], [0.0, 1.5, 14.62], [9.59, 10.77, 14.99], [3.6, 7.2, 14.99], [2.39, 4.78, 14.99], [8.38, 1.21, 14.99], [10.77, 2.63, 15.22], [1.21, 8.62, 15.22], [7.2, 9.35, 15.22], [4.78, 3.36, 15.22], [6.6, 5.62, 15.83], [11.37, 6.36, 15.83], [0.61, 0.37, 15.83], [5.38, 11.61, 15.83], [3.0, 0.0, 16.12], [8.99, 5.99, 16.12], [3.0, 5.99, 16.12], [8.99, 0.0, 16.12], [2.63, 2.39, 16.4], [3.36, 9.59, 16.4], [8.62, 3.6, 16.4], [9.35, 8.38, 16.4], [0.37, 4.21, 17.01], [6.36, 1.78, 17.01], [11.61, 10.2, 17.01], [5.62, 7.77, 17.01], [7.77, 11.37, 17.24], [4.21, 5.38, 17.24], [10.2, 0.61, 17.24], [1.78, 6.6, 17.24], [7.49, 8.99, 17.61], [4.49, 3.0, 17.61], [10.48, 3.0, 17.61], [1.5, 8.99, 17.61], [0.0, 0.0, 17.61], [0.0, 5.99, 17.61], [5.99, 0.0, 17.61], [5.99, 5.99, 17.61], [4.49, 8.99, 17.61], [7.49, 3.0, 17.61], [1.5, 3.0, 17.61], [10.48, 8.99, 17.61], [4.21, 0.61, 17.98], [7.77, 6.6, 17.98], [1.78, 11.37, 17.98], [10.2, 5.38, 17.98], [11.61, 7.77, 18.22], [5.62, 10.2, 18.22], [0.37, 1.78, 18.22], [6.36, 4.21, 18.22], [9.35, 9.59, 18.83], [8.62, 2.39, 18.83], [3.36, 8.38, 18.83], [2.63, 3.6, 18.83], [8.99, 0.0, 19.11], [3.0, 5.99, 19.11], [8.99, 5.99, 19.11], [3.0, 0.0, 19.11], [5.38, 6.36, 19.4], [0.61, 5.62, 19.4], [11.37, 11.61, 19.4], [6.6, 0.37, 19.4], [1.21, 9.35, 20.0], [10.77, 3.36, 20.0], [4.78, 2.63, 20.0], [7.2, 8.62, 20.0], [2.39, 1.21, 20.24], [8.38, 4.78, 20.24], [9.59, 7.2, 20.24], [3.6, 10.77, 20.24], [5.99, 10.48, 20.61], [0.0, 7.49, 20.61], [0.0, 1.5, 20.61], [5.99, 4.49, 20.61], [8.99, 8.99, 20.61], [3.0, 3.0, 20.61], [8.99, 3.0, 20.61], [3.0, 8.99, 20.61], [5.99, 1.5, 20.61], [0.0, 4.49, 20.61], [0.0, 10.48, 20.61], [5.99, 7.49, 20.61], [3.6, 4.78, 20.98], [9.59, 1.21, 20.98], [8.38, 10.77, 20.98], [2.39, 7.2, 20.98], [4.78, 8.62, 21.21], [7.2, 2.63, 21.21], [1.21, 3.36, 21.21], [10.77, 9.35, 21.21], [0.61, 11.61, 21.82], [5.38, 0.37, 21.82], [6.6, 6.36, 21.82], [11.37, 5.62, 21.82], [8.99, 5.99, 22.11], [3.0, 0.0, 22.11], [8.99, 0.0, 22.11], [3.0, 5.99, 22.11], [8.62, 8.38, 22.39], [9.35, 3.6, 22.39], [2.63, 9.59, 22.39], [3.36, 2.39, 22.39], [6.34, 10.2, 22.96], [0.35, 7.78, 22.96], [5.65, 4.2, 22.94], [11.64, 1.77, 23.03], [1.77, 5.38, 23.23], [10.21, 11.4, 23.25], [4.2, 6.61, 23.23], [7.78, 0.62, 23.21], [1.53, 3.03, 23.59], [10.49, 8.97, 23.6], [4.47, 8.99, 23.62], [7.48, 2.99, 23.59], [5.96, 6.01, 23.62], [5.96, 0.01, 23.59], [0.03, 5.99, 23.63], [0.05, 11.94, 23.6], [10.51, 3.0, 23.56], [1.48, 8.98, 23.57], [7.46, 8.99, 23.57], [4.51, 3.01, 23.55], [10.21, 6.58, 23.98], [1.78, 0.56, 24.0], [7.78, 5.39, 23.97], [4.17, 11.4, 23.99], [5.63, 1.8, 24.17], [11.61, 4.19, 24.26], [6.34, 7.8, 24.24], [0.35, 10.17, 24.21], [3.38, 3.63, 24.71], [2.62, 8.39, 24.74], [9.41, 2.3, 24.74], [8.64, 9.65, 24.71], [3.0, 6.01, 25.33], [8.96, 11.95, 25.09], [2.98, 11.97, 25.24], [8.99, 5.97, 25.13], [11.36, 0.22, 25.53], [6.6, 11.64, 25.29], [5.38, 5.6, 25.35], [0.59, 6.39, 25.38], [7.22, 3.28, 25.97], [4.66, 9.62, 26.1], [10.74, 8.74, 26.07], [1.27, 2.48, 25.97], [8.58, 7.25, 26.24], [2.25, 10.74, 26.28], [3.65, 1.27, 26.24], [9.42, 4.69, 26.29], [0.1, 4.57, 26.71], [5.87, 1.53, 26.56], [5.9, 7.46, 26.66], [0.11, 10.39, 26.71], [3.1, 3.04, 26.42], [8.87, 9.04, 26.43], [2.92, 8.97, 26.45], [9.04, 2.91, 26.41], [11.92, 7.49, 26.61], [6.08, 10.51, 26.55], [6.03, 4.5, 26.57], [11.8, 1.67, 26.3], [9.32, 10.73, 27.07], [3.73, 7.4, 26.86], [2.26, 4.59, 26.87], [8.45, 1.3, 27.02], [10.75, 2.71, 27.1], [1.21, 8.58, 27.11], [7.16, 9.23, 26.92], [4.78, 3.38, 27.08], [6.79, 5.65, 27.6], [11.16, 6.33, 27.64], [6.47, 11.71, 27.8], [8.94, 6.01, 28.09], [8.24, 11.81, 27.98], [8.42, 8.05, 28.92], [10.8, 10.98, 39.28], [0.67, 10.44, 37.72], [10.8, 10.98, 36.17], [0.22, 0.4, 33.05], [0.73, 10.52, 31.53], [0.15, 0.39, 29.89], [7.6, 10.18, 39.28], [9.46, 9.64, 37.72], [7.6, 10.18, 36.17], [8.99, 11.63, 33.18], [9.6, 9.76, 31.73], [8.9, 11.57, 30.14], [4.41, 9.38, 39.28], [6.26, 8.84, 37.72], [4.41, 9.38, 36.17], [5.7, 10.79, 33.28], [6.26, 8.92, 31.76], [5.78, 10.7, 30.2], [11.6, 2.19, 39.28], [1.47, 1.65, 37.72], [11.6, 2.2, 36.17], [1.05, 3.54, 33.14], [1.51, 1.74, 31.49], [0.92, 3.65, 30.02], [8.4, 1.39, 39.28], [10.26, 0.86, 37.72], [8.4, 1.4, 36.17], [9.8, 2.73, 33.26], [10.33, 0.97, 31.59], [9.71, 2.85, 30.13], [5.21, 0.6, 39.28], [7.06, 0.06, 37.72], [5.21, 0.6, 36.17], [6.49, 1.97, 33.25], [7.05, 0.14, 31.73], [6.6, 2.0, 30.13], [2.01, 11.78, 39.28], [3.87, 11.24, 37.72], [2.01, 11.78, 36.17], [3.32, 1.19, 33.12], [3.9, 11.32, 31.61], [3.41, 1.2, 30.0], [0.42, 5.39, 39.28], [2.27, 4.85, 37.72], [0.42, 5.39, 36.17], [1.83, 6.77, 33.18], [2.33, 4.94, 31.59], [1.75, 6.79, 30.06], [9.2, 4.59, 39.28], [11.05, 4.05, 37.72], [9.2, 4.59, 36.17], [10.7, 5.95, 33.36], [11.12, 4.07, 31.74], [10.5, 5.97, 30.35], [6.01, 3.79, 39.28], [7.86, 3.25, 37.72], [6.01, 3.79, 36.17], [7.3, 5.11, 33.39], [7.92, 3.27, 31.79], [7.45, 5.18, 30.35], [2.81, 2.99, 39.28], [4.66, 2.45, 37.72], [2.81, 2.99, 36.17], [4.13, 4.35, 33.21], [4.69, 2.53, 31.62], [4.21, 4.42, 30.1], [10.0, 7.78, 39.28], [11.85, 7.25, 37.72], [10.0, 7.79, 36.17], [11.45, 9.22, 33.2], [11.96, 7.35, 31.69], [11.32, 9.15, 30.05], [6.81, 6.99, 39.28], [8.66, 6.45, 37.72], [6.81, 6.99, 36.17], [8.18, 8.45, 33.28], [8.75, 6.44, 32.01], [8.25, 8.27, 30.45], [3.61, 6.19, 39.28], [5.46, 5.65, 37.72], [3.61, 6.19, 36.17], [4.9, 7.57, 33.23], [5.48, 5.71, 31.73], [5.05, 7.56, 30.11], [1.22, 8.58, 39.28], [3.07, 8.04, 37.72], [1.21, 8.58, 36.17], [2.55, 9.98, 33.11], [3.11, 8.12, 31.59], [2.59, 9.97, 30.0]], "relaxed_positions_A": [[3.44, 8.16, 6.8], [3.05, 6.22, 7.09], [8.24, 7.06, 7.46], [5.26, 6.11, 7.45], [0.71, 5.68, 7.39], [6.47, 0.23, 7.34], [1.26, 9.34, 7.99], [10.67, 3.39, 8.05], [4.76, 2.68, 8.15], [7.06, 8.28, 7.72], [2.22, 1.45, 8.3], [8.18, 5.45, 8.0], [9.74, 7.8, 7.9], [3.8, 10.69, 8.4], [6.05, 10.54, 8.48], [0.18, 7.47, 8.55], [0.06, 1.6, 8.74], [5.93, 4.47, 8.66], [9.35, 9.18, 8.98], [3.05, 2.94, 8.81], [9.17, 2.77, 8.81], [3.1, 9.03, 8.28], [6.03, 1.47, 8.41], [11.92, 4.57, 8.53], [0.69, 10.15, 9.37], [5.76, 7.37, 8.56], [3.47, 4.73, 8.93], [9.76, 1.13, 8.97], [8.44, 10.63, 9.01], [2.39, 7.2, 9.02], [4.72, 8.54, 9.3], [7.38, 2.68, 8.83], [1.11, 3.48, 9.29], [11.03, 9.41, 9.5], [0.58, 11.78, 9.84], [5.48, 0.47, 9.83], [6.52, 6.38, 9.87], [11.26, 5.71, 9.76], [8.96, 5.95, 10.12], [3.12, 0.08, 9.87], [9.02, 11.94, 10.02], [2.94, 5.94, 10.1], [8.68, 8.31, 10.43], [9.31, 3.62, 10.42], [2.22, 9.74, 10.39], [3.35, 2.39, 10.5], [6.37, 10.2, 10.99], [0.38, 7.73, 11.08], [5.65, 4.16, 11.0], [11.59, 1.82, 11.05], [1.75, 5.37, 11.28], [10.18, 11.38, 11.27], [4.16, 6.53, 11.25], [7.82, 0.64, 11.2], [1.49, 2.99, 11.65], [10.5, 8.95, 11.75], [4.47, 9.03, 11.51], [7.47, 2.96, 11.67], [5.96, 6.0, 11.6], [5.99, 0.0, 11.56], [11.97, 5.99, 11.61], [11.98, 0.04, 11.65], [10.47, 3.02, 11.64], [1.44, 8.95, 11.74], [7.48, 8.98, 11.61], [4.51, 2.98, 11.66], [10.19, 6.59, 12.0], [1.76, 0.62, 12.02], [7.78, 5.38, 11.98], [4.2, 11.36, 11.94], [5.64, 1.78, 12.28], [11.58, 4.23, 12.24], [6.32, 7.79, 12.22], [0.32, 10.18, 12.3], [3.36, 3.6, 12.84], [2.63, 8.38, 12.84], [9.35, 2.39, 12.84], [8.62, 9.59, 12.84], [3.0, 5.99, 13.12], [8.99, 0.0, 13.12], [3.0, 0.0, 13.12], [8.99, 5.99, 13.12], [11.37, 0.37, 13.41], [6.6, 11.61, 13.41], [5.38, 5.62, 13.41], [0.61, 6.36, 13.41], [7.2, 3.36, 14.01], [4.78, 9.35, 14.01], [10.77, 8.62, 14.01], [1.21, 2.63, 14.01], [8.38, 7.2, 14.25], [2.39, 10.77, 14.25], [3.6, 1.21, 14.25], [9.59, 4.78, 14.25], [0.0, 4.49, 14.62], [5.99, 1.5, 14.62], [5.99, 7.49, 14.62], [0.0, 10.48, 14.62], [3.0, 3.0, 14.62], [8.99, 8.99, 14.62], [3.0, 8.99, 14.62], [8.99, 3.0, 14.62], [0.0, 7.49, 14.62], [5.99, 10.48, 14.62], [5.99, 4.49, 14.62], [0.0, 1.5, 14.62], [9.59, 10.77, 14.99], [3.6, 7.2, 14.99], [2.39, 4.78, 14.99], [8.38, 1.21, 14.99], [10.77, 2.63, 15.22], [1.21, 8.62, 15.22], [7.2, 9.35, 15.22], [4.78, 3.36, 15.22], [6.6, 5.62, 15.83], [11.37, 6.36, 15.83], [0.61, 0.37, 15.83], [5.38, 11.61, 15.83], [3.0, 0.0, 16.12], [8.99, 5.99, 16.12], [3.0, 5.99, 16.12], [8.99, 0.0, 16.12], [2.63, 2.39, 16.4], [3.36, 9.59, 16.4], [8.62, 3.6, 16.4], [9.35, 8.38, 16.4], [0.37, 4.21, 17.01], [6.36, 1.78, 17.01], [11.61, 10.2, 17.01], [5.62, 7.77, 17.01], [7.77, 11.37, 17.24], [4.21, 5.38, 17.24], [10.2, 0.61, 17.24], [1.78, 6.6, 17.24], [7.49, 8.99, 17.61], [4.49, 3.0, 17.61], [10.48, 3.0, 17.61], [1.5, 8.99, 17.61], [0.0, 0.0, 17.61], [0.0, 5.99, 17.61], [5.99, 0.0, 17.61], [5.99, 5.99, 17.61], [4.49, 8.99, 17.61], [7.49, 3.0, 17.61], [1.5, 3.0, 17.61], [10.48, 8.99, 17.61], [4.21, 0.61, 17.98], [7.77, 6.6, 17.98], [1.78, 11.37, 17.98], [10.2, 5.38, 17.98], [11.61, 7.77, 18.22], [5.62, 10.2, 18.22], [0.37, 1.78, 18.22], [6.36, 4.21, 18.22], [9.35, 9.59, 18.83], [8.62, 2.39, 18.83], [3.36, 8.38, 18.83], [2.63, 3.6, 18.83], [8.99, 0.0, 19.11], [3.0, 5.99, 19.11], [8.99, 5.99, 19.11], [3.0, 0.0, 19.11], [5.38, 6.36, 19.4], [0.61, 5.62, 19.4], [11.37, 11.61, 19.4], [6.6, 0.37, 19.4], [1.21, 9.35, 20.0], [10.77, 3.36, 20.0], [4.78, 2.63, 20.0], [7.2, 8.62, 20.0], [2.39, 1.21, 20.24], [8.38, 4.78, 20.24], [9.59, 7.2, 20.24], [3.6, 10.77, 20.24], [5.99, 10.48, 20.61], [0.0, 7.49, 20.61], [0.0, 1.5, 20.61], [5.99, 4.49, 20.61], [8.99, 8.99, 20.61], [3.0, 3.0, 20.61], [8.99, 3.0, 20.61], [3.0, 8.99, 20.61], [5.99, 1.5, 20.61], [0.0, 4.49, 20.61], [0.0, 10.48, 20.61], [5.99, 7.49, 20.61], [3.6, 4.78, 20.98], [9.59, 1.21, 20.98], [8.38, 10.77, 20.98], [2.39, 7.2, 20.98], [4.78, 8.62, 21.21], [7.2, 2.63, 21.21], [1.21, 3.36, 21.21], [10.77, 9.35, 21.21], [0.61, 11.61, 21.82], [5.38, 0.37, 21.82], [6.6, 6.36, 21.82], [11.37, 5.62, 21.82], [8.99, 5.99, 22.11], [3.0, 0.0, 22.11], [8.99, 0.0, 22.11], [3.0, 5.99, 22.11], [8.62, 8.38, 22.39], [9.35, 3.6, 22.39], [2.63, 9.59, 22.39], [3.36, 2.39, 22.39], [6.34, 10.2, 22.96], [0.35, 7.78, 22.97], [5.66, 4.2, 22.95], [11.64, 1.78, 23.03], [1.77, 5.39, 23.24], [10.22, 11.41, 23.25], [4.21, 6.61, 23.24], [7.78, 0.62, 23.22], [1.53, 3.05, 23.58], [10.49, 8.98, 23.57], [4.48, 8.98, 23.6], [7.48, 2.99, 23.58], [5.96, 6.0, 23.62], [5.96, 0.0, 23.59], [0.03, 6.0, 23.63], [0.04, 11.95, 23.59], [10.51, 3.01, 23.55], [1.49, 8.98, 23.57], [7.46, 8.99, 23.57], [4.52, 3.01, 23.55], [10.21, 6.59, 23.99], [1.78, 0.56, 24.01], [7.78, 5.39, 23.98], [4.18, 11.4, 23.99], [5.63, 1.8, 24.18], [11.6, 4.2, 24.27], [6.35, 7.8, 24.25], [0.36, 10.18, 24.22], [3.39, 3.64, 24.71], [2.62, 8.39, 24.74], [9.42, 2.31, 24.75], [8.64, 9.66, 24.71], [3.01, 6.01, 25.33], [8.96, 11.97, 25.09], [2.99, 11.98, 25.23], [9.0, 5.97, 25.14], [11.35, 0.25, 25.5], [6.6, 11.64, 25.31], [5.38, 5.6, 25.36], [0.6, 6.4, 25.38], [7.22, 3.28, 25.98], [4.68, 9.61, 26.12], [10.75, 8.74, 26.07], [1.26, 2.49, 25.95], [8.59, 7.26, 26.27], [2.28, 10.75, 26.28], [3.65, 1.28, 26.24], [9.4, 4.71, 26.32], [0.1, 4.58, 26.69], [5.86, 1.53, 26.56], [5.91, 7.47, 26.64], [0.14, 10.41, 26.6], [3.1, 3.05, 26.41], [8.89, 9.06, 26.41], [2.94, 8.97, 26.45], [9.03, 2.92, 26.41], [11.93, 7.5, 26.62], [6.1, 10.51, 26.58], [6.03, 4.5, 26.58], [11.78, 1.71, 26.24], [9.33, 10.74, 27.09], [3.74, 7.39, 26.87], [2.26, 4.59, 26.88], [8.45, 1.31, 27.06], [10.75, 2.73, 27.11], [1.22, 8.59, 27.12], [7.18, 9.23, 26.94], [4.78, 3.39, 27.1], [6.8, 5.66, 27.62], [11.16, 6.34, 27.66], [6.48, 11.71, 27.84], [8.94, 6.05, 28.09], [8.24, 11.82, 27.99], [8.37, 8.05, 29.04], [10.77, 10.94, 39.45], [0.65, 10.4, 37.89], [10.77, 10.94, 36.34], [0.18, 0.33, 33.27], [0.71, 10.47, 31.71], [0.15, 0.33, 30.09], [7.58, 10.14, 39.45], [9.43, 9.6, 37.89], [7.58, 10.14, 36.34], [8.95, 11.56, 33.3], [9.64, 9.74, 31.85], [8.89, 11.53, 30.23], [4.38, 9.34, 39.45], [6.24, 8.8, 37.89], [4.38, 9.35, 36.34], [5.73, 10.76, 33.39], [6.15, 8.86, 31.89], [5.77, 10.7, 30.32], [11.57, 2.16, 39.45], [1.44, 1.62, 37.89], [11.57, 2.16, 36.34], [1.03, 3.53, 33.27], [1.44, 1.65, 31.7], [0.94, 3.6, 30.22], [8.38, 1.36, 39.45], [10.23, 0.82, 37.89], [8.38, 1.36, 36.34], [9.77, 2.67, 33.4], [10.34, 0.92, 31.74], [9.71, 2.77, 30.24], [5.18, 0.56, 39.45], [7.04, 0.02, 37.89], [5.18, 0.56, 36.34], [6.51, 1.94, 33.39], [7.06, 0.13, 31.84], [6.58, 1.97, 30.25], [1.99, 11.74, 39.45], [3.84, 11.2, 37.89], [1.99, 11.74, 36.34], [3.33, 1.17, 33.25], [3.85, 11.23, 31.77], [3.38, 1.17, 30.21], [0.39, 5.35, 39.45], [2.24, 4.81, 37.89], [0.39, 5.35, 36.34], [1.79, 6.75, 33.33], [2.35, 4.96, 31.74], [1.74, 6.76, 30.19], [9.18, 4.55, 39.45], [11.03, 4.01, 37.89], [9.18, 4.55, 36.34], [10.68, 5.92, 33.44], [11.06, 4.0, 31.86], [10.53, 5.92, 30.42], [5.98, 3.75, 39.45], [7.83, 3.21, 37.89], [5.98, 3.75, 36.34], [7.27, 5.09, 33.49], [7.91, 3.26, 31.89], [7.4, 5.14, 30.39], [2.79, 2.95, 39.45], [4.64, 2.42, 37.89], [2.79, 2.96, 36.34], [4.12, 4.31, 33.34], [4.74, 2.52, 31.77], [4.18, 4.36, 30.22], [9.98, 7.75, 39.45], [11.83, 7.21, 37.89], [9.97, 7.75, 36.34], [11.41, 9.16, 33.36], [11.94, 7.33, 31.82], [11.32, 9.1, 30.18], [6.78, 6.95, 39.45], [8.63, 6.41, 37.89], [6.78, 6.95, 36.34], [8.16, 8.38, 33.31], [8.73, 6.32, 32.06], [8.22, 8.24, 30.57], [3.59, 6.15, 39.45], [5.44, 5.61, 37.89], [3.59, 6.15, 36.34], [4.89, 7.51, 33.39], [5.49, 5.69, 31.84], [5.01, 7.52, 30.22], [1.19, 8.54, 39.45], [3.04, 8.01, 37.89], [1.19, 8.55, 36.34], [2.53, 9.93, 33.3], [3.1, 8.09, 31.74], [2.57, 9.93, 30.15]], "largest_force_eV_per_A": 0.067}, "notes_on_the_results": {"warnings": ["Y₃Al₅O₁₂'s bare levels, and so the dipole, are those of its partly filled plane, and may be far from a real surface's. So may the line-up, where the crystals hardly bond.", "The joined cell has rearranged, moving an atom of O in Y₃Al₅O₁₂ by 1.2 Å, and another search could end elsewhere.", "The crystals have begun to react or mix, and the values include that. These atoms have lost at least half of their shortest bonds to their own crystal, and are bonded to the other: 1 O of Y₃Al₅O₁₂ (from Al to S)."]}, "run_times": ["structure search with the learned potential PET-MAD and D3 (370 atoms): 834 s on 16 vCPUs (Intel Xeon).", "r²SCAN+rVV10 potentials and edges of a bulk crystal in our DFT code (80 atoms): 13 s on 16 vCPUs (AMD EPYC).", "HSE06 band edges of a bulk crystal in our DFT code (80 atoms): 28 s on 60 vCPUs (AMD EPYC).", "r²SCAN+rVV10 relaxation of a slab in our DFT code, 3 runs (90 to 370 atoms): 60 to 2,159 s each on 16 vCPUs (AMD EPYC).", "r²SCAN+rVV10 single point of a slab in our DFT code, 3 runs (90 to 370 atoms): 46 to 345 s each on 16 vCPUs (AMD EPYC, Intel Xeon)."]}